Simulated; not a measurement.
{"film": "amorphous In–Ga–Zn oxide (In:Ga:Zn = 2:1:2)", "defect": "an oxygen vacancy", "series": "Oxygen vacancies in amorphous In–Ga–Zn oxide (In:Ga:Zn = 2:1:2), from site to site", "method": "Plane-wave PAW DFT in our DFT code, at the one k-point (¼, ¼, ¼) and at the film's own fixed lattice. r²SCAN found the structures, with the middle of a smooth cutoff at 330 eV in the searches and then at 540 eV. HSE06, DD-PBE0 and HISS are single points at those structures, at 510 eV. DD-PBE0 has 1/ε∞ = 0.265 of exact exchange, by the film's calculated ε∞, and HISS is a double range-separated hybrid. An even number of electrons was relaxed without spin, and then tested for a lower magnetic state in r²SCAN, but in the hybrids only at saddles with a narrow gap. \"HSE06, relaxed\" is no single point, but has each structure converged again in HSE06. At each charge DFT relaxed starting structures about the site, and for a full shell that stayed there a learned potential proposed more. The lowest form at the site was taken, which needn't be the lowest in the cell. Where hops were searched, it then settled, step by step, into any lower minimum that it reaches with its electrons kept, either over less than 0.2 eV or, if that minimum is no hop away, by a way no higher than its lowest hop. Values are for the settled form unless they say otherwise. A vacancy lies at that O site of the perfect film which is left over when all O are matched to those by the least movement, so it can move while trapped electrons stay on some of the same metals. An ionised one often settles at another site, and its main level then includes that move. Annealing, which wasn't done, would let an ionised one find lower sites and the glass close up further about it, and so raise its levels. A hop moves an O or H by over 1.5 Å to another site, or changes what an H is bonded to. It keeps any trapped electrons at every minimum and saddle on its way, and in r²SCAN has a barrier back of at least 0.15 eV. Its barrier is r²SCAN's highest saddle over the start, with no zero-point energy or correction for images. Where it has several, those within 0.1 eV of that one were tested too, and some lower ones, as where its prefactor is large. Its rate adds the waiting time over any of them that lengthens the wait by a quarter or more in some method. An untested one may still be the slowest. A rate is along that one way, and counts no time in any minimum but the start. A hop's end may fall further. A single hop may be undone, so these aren't the activation energies of diffusion. Climbing-image nudged elastic bands (NEBs) ran towards the likeliest neighbouring minima. A saddle was sought at each hump, and any that converged was relaxed down both sides, until saddles, or NEBs with no hump, joined the two ends, or a few rounds had run. The lowest hops found are given, with each sort of end in turn. Rates are from harmonic transition-state theory with quantum modes and no thermal expansion, times Skodje and Truhlar's tunnelling factor for a parabolic barrier. A prefactor is one saddle's rate divided by exp(−barrier/kT), so it includes the zero-point energy, which the barrier leaves out. Every method's rate has r²SCAN's prefactor, in which any other mode within 15 cm⁻¹ of zero counts as 15. The modes are the whole cell's, at the lower cutoff. Structures and charges are r²SCAN's. In, Ga and Zn count as bonded to O within 2.65, 2.35 and 2.5 Å, and to H within 2.45, 2.2 and 2.25. A bond to O is broken or made if it passes that by 0.15 Å on both sides. Coordinates are in Å from the O, the vacant site, the H or the middle of two H.", "film's_making": "The film is modelled by 7 cubic, periodic and stoichiometric cells of 161 atoms, with no surface and no hydrogen of their own. A learned potential cooled each from a melt, at 10 K/ps from 1,900 to 700 K, at no pressure. 1 more of this film's cells was dropped for beginning to crystallise. r²SCAN relaxed the cells to zero pressure, though a cube keeps a shear stress of about 1 GPa, and aged them: it put a vacancy (neutral, and +2) or a proton at each O, or a hydride beside each metal atom, relaxed, undid that and relaxed again, and kept any form that was over 0.04 eV lower with no O–O or metal–metal bond. A wider search can still find lower ones. A sputtered or ALD film isn't made so, and its structure may differ.", "known_errors": "At 34 sites r²SCAN's search was repeated with twice the effort and another seed. Of their 50 lowest barriers, 37 stayed within 0.05 eV. The rest moved by a median of 24%, and three several-fold, mostly as the defect began in another form. At the full cutoff and with opposite finite differences, 12 hops' r²SCAN prefactors moved by 0.08 of a decade (root mean square; 20%), but the harmonic approximation itself wasn't tested. Converged again in cells eight times as large, in r²SCAN at the lower cutoff, 61 barriers moved by 0.10 eV (root mean square; 12% of their mean), and most where the defect rearranges the film widely. Nine more had saddles whose filled level lay over r²SCAN's conduction edge or within 0.3 eV of it, and at least four of those ionised. Even with their electrons kept at the defect, the nine fell by 25% on average (17% in HSE06 at those structures), and two by over 75%. At the same structures, 31 r²SCAN barriers differed in VASP by 0.05 eV (root mean square; 6%). Against the RPA at the same structures, 36 barriers of defects with H were on average 12% lower in r²SCAN, and 7 to 8% in HSE06 and DD-PBE0, while HISS's scattered by 12%. For 24 of bare vacancies, the root mean square difference was 5% in HSE06 and DD-PBE0, 10% in r²SCAN and 14% in HISS. ", "lab_check": "We found no measured barrier or rate that is known to be this defect's, so these values are unchecked. Models of films' anneals and transistors' drift that were built on like calculations have missed their tests against measurements.", "cell": {"atoms": "In28 Ga14 Zn28 O91", "side_Å": 12.72, "film's_density_g/cm³": 6.03}, "site": "cell 4, site 146 (InGaZn), an O that was chosen at random, apart from its cell's others, but its defect then led to a lower form of the cell, in which it needn't be a typical one", "charges": [{"charge": "+2", "start": {"vacant_O_site_in_the_perfect_film,_which_isn't_the_chosen_one": {"its_metals_(and_how_many_O_each_has)": "In at 2.04 Å (5 O), In at 2.06 Å (5 O), In at 2.12 Å (6 O)", "Bader_charge_e": -1.29, "electron's_potential_energy_over_the_mean_at_O_eV": 0.62}}, "search": "25 relaxations at neighbouring places, 56 NEBs and 58 saddles", "hops": [{"hop": "the vacancy moves", "saddles_on_the_way": 2, "at_the_highest": "a rearrangement on the way", "film's_change": {"furthest_move": "O by 1.68 Å", "move_over_0.5_Å": "5 O, 1 In and 1 Zn", "bonds_broken": "4 In–O and 3 Zn–O", "bonds_made": "4 In–O and 2 Zn–O"}, "saddle": {"its_unstable_mode_moves_most": "O", "moving_O's_metals": "Ga at 1.83 Å (4 O), Zn at 1.94 Å (4 O), Zn at 2.42 Å (5 O), In at 2.51 Å (6 O)", "atoms_within_3.5_Å_of_the_moving_O_xyz": "O 0.00 0.00 0.00; Ga -0.70 1.47 -0.83; Zn 1.73 -0.86 -0.18; Zn -1.07 -1.14 -1.85; In -2.27 -0.77 0.74; O -2.40 0.68 -1.13; O -1.23 2.55 0.59; O -1.73 -2.33 -0.47; O 1.34 -2.83 -0.12; In -0.40 1.86 2.51; O 0.32 -0.56 -3.13; O -2.17 0.66 2.35; O -0.46 2.28 -2.43; O 2.97 -0.97 1.45", "imaginary_wavenumber_cm⁻¹": 125}, "end": {"metals_about_the_emptied_site": "In2Zn2"}, "end_over_the_start_eV": {"r²SCAN": 0.23, "HSE06": 0.17, "DD-PBE0": 0.17, "HISS": 0.11, "HSE06, relaxed": 0.17}, "barrier_eV": {"r²SCAN": 0.65, "HSE06": 0.57, "DD-PBE0": 0.59, "HISS": 0.59, "HSE06, relaxed": 0.57}, "barrier's_range_across_methods": {"eV": 0.08, "percent_of_their_mean": 14}, "zero-point_change_eV": -0.02, "other_saddles_that_slow_it": [{"over_r²SCAN's_highest_eV": {"r²SCAN": -0.11, "HSE06": -0.03, "DD-PBE0": -0.03, "HISS": 0.0}, "imaginary_wavenumber_cm⁻¹": 66, "zero-point_change_eV": -0.01, "prefactor_THz": {"100 °C": 15.0, "250 °C": 16.0, "400 °C": 17.0}}], "rates": {"100 °C": {"prefactor_THz": 210.0, "log10_of_the_rate_per_second": {"r²SCAN": 5.3, "HSE06": 5.8, "DD-PBE0": 5.6, "HISS": 5.3, "HSE06, relaxed": 5.8}, "range_in_decades": 0.5}, "250 °C": {"prefactor_THz": 220.0, "log10_of_the_rate_per_second": {"r²SCAN": 7.7, "HSE06": 7.9, "DD-PBE0": 7.8, "HISS": 7.6, "HSE06, relaxed": 7.9}, "range_in_decades": 0.4}, "400 °C": {"prefactor_THz": 230.0, "log10_of_the_rate_per_second": {"r²SCAN": 9.0, "HSE06": 9.1, "DD-PBE0": 9.0, "HISS": 8.8, "HSE06, relaxed": 9.1}, "range_in_decades": 0.3}}, "notes": ["Its rates count the other saddle given too, while the barrier and the prefactor beside them are those of r²SCAN's highest alone. A height over it is from single points at both saddles, as the search left them, with spin tested only at a narrow gap. Relaxed HSE06 takes HSE06's."]}, {"hop": "the vacancy moves", "saddles_on_the_way": 2, "film's_change": {"furthest_move": "O by 2.58 Å", "move_over_0.5_Å": "3 O, 3 Zn, 1 Ga and 1 In", "bonds_broken": "2 In–O, 1 Ga–O and 6 Zn–O", "bonds_made": "1 Ga–O and 4 Zn–O"}, "saddle": {"its_unstable_mode_moves_most": "Ga", "moving_O's_metals": "Zn at 1.97 Å (3 O), In at 2.10 Å (5 O), Zn at 2.12 Å (4 O)", "atoms_within_3.5_Å_of_the_moving_O_xyz": "O 0.00 0.00 0.00; Zn 0.95 -0.23 1.72; In -2.08 -0.27 0.13; Zn 1.10 -1.71 -0.62; Ga 0.90 2.03 -1.31; O 2.22 -1.40 0.92; O -1.70 -1.89 1.51; O 2.50 1.47 -0.63; O 0.09 1.26 -2.78; O -2.21 -0.43 -2.10; O -2.53 1.82 -0.57; O 1.58 -1.35 -2.48; O -0.09 3.25 -0.35; O 0.04 -0.14 3.38", "imaginary_wavenumber_cm⁻¹": 92}, "end": {"metals_about_the_emptied_site": "InZn3"}, "end_over_the_start_eV": {"r²SCAN": -0.41, "HSE06": -0.51, "DD-PBE0": -0.51, "HISS": -0.6, "HSE06, relaxed": -0.51}, "barrier_eV": {"r²SCAN": 0.69, "HSE06": 0.65, "DD-PBE0": 0.66, "HISS": 0.63, "HSE06, relaxed": 0.65}, "barrier's_range_across_methods": {"eV": 0.07, "percent_of_their_mean": 10}, "zero-point_change_eV": -0.01, "rates": {"100 °C": {"prefactor_THz": 34.0, "log10_of_the_rate_per_second": {"r²SCAN": 4.2, "HSE06": 4.7, "DD-PBE0": 4.5, "HISS": 5.1, "HSE06, relaxed": 4.7}, "range_in_decades": 0.9}, "250 °C": {"prefactor_THz": 37.0, "log10_of_the_rate_per_second": {"r²SCAN": 6.9, "HSE06": 7.3, "DD-PBE0": 7.2, "HISS": 7.5, "HSE06, relaxed": 7.3}, "range_in_decades": 0.6}, "400 °C": {"prefactor_THz": 38.0, "log10_of_the_rate_per_second": {"r²SCAN": 8.4, "HSE06": 8.7, "DD-PBE0": 8.6, "HISS": 8.9, "HSE06, relaxed": 8.7}, "range_in_decades": 0.5}}}, {"hop": "the vacancy moves", "saddles_on_the_way": 3, "at_the_highest": "a rearrangement on the way", "film's_change": {"furthest_move": "O by 2.53 Å", "move_over_0.5_Å": "6 O, 3 In and 3 Zn", "bonds_broken": "6 In–O, 1 Ga–O and 6 Zn–O", "bonds_made": "6 In–O and 4 Zn–O"}, "saddle": {"its_unstable_mode_moves_most": "Zn", "moving_O's_metals": "Ga at 1.76 Å (3 O), Ga at 1.99 Å (5 O), Zn at 2.44 Å (5 O), Zn at 2.47 Å (4 O)", "atoms_within_3.5_Å_of_the_moving_O_xyz": "O 0.00 0.00 0.00; Ga 0.27 -0.50 1.67; Ga 0.38 -1.20 -1.54; Zn 2.05 1.23 -0.51; Zn -2.39 -0.14 -0.62; O -1.47 -1.31 -1.74; O 2.15 -0.43 -1.51; O 0.94 -2.80 -0.70; O -0.77 0.27 2.96; O 1.24 2.92 -0.59; O -2.07 2.29 1.26; O 1.15 -1.62 2.73; Zn -0.29 2.79 -1.89; O 3.08 0.95 1.11; O -3.16 -0.59 1.16", "imaginary_wavenumber_cm⁻¹": 66}, "end": {"metals_about_the_emptied_site": "InGaZn2"}, "end_over_the_start_eV": {"r²SCAN": 0.86, "HSE06": 0.78, "DD-PBE0": 0.78, "HISS": 0.66}, "barrier_eV": {"r²SCAN": 1.01, "HSE06": 1.01, "DD-PBE0": 1.03, "HISS": 1.03, "HSE06, relaxed": 1.0}, "barrier's_range_across_methods": {"eV": 0.03, "percent_of_their_mean": 3}, "zero-point_change_eV": -0.01, "other_saddles_that_slow_it": [{"over_r²SCAN's_highest_eV": {"r²SCAN": -0.01, "HSE06": -0.04, "DD-PBE0": -0.05, "HISS": -0.14}, "imaginary_wavenumber_cm⁻¹": 52, "zero-point_change_eV": 0.03, "prefactor_THz": {"100 °C": 5.6, "250 °C": 7.1, "400 °C": 7.9}}], "rates": {"100 °C": {"prefactor_THz": 43.0, "log10_of_the_rate_per_second": {"r²SCAN": -0.8, "HSE06": -0.5, "DD-PBE0": -0.6, "HISS": -0.4, "HSE06, relaxed": -0.4}, "range_in_decades": 0.4}, "250 °C": {"prefactor_THz": 47.0, "log10_of_the_rate_per_second": {"r²SCAN": 3.2, "HSE06": 3.4, "DD-PBE0": 3.3, "HISS": 3.6, "HSE06, relaxed": 3.5}, "range_in_decades": 0.4}, "400 °C": {"prefactor_THz": 49.0, "log10_of_the_rate_per_second": {"r²SCAN": 5.3, "HSE06": 5.5, "DD-PBE0": 5.4, "HISS": 5.7, "HSE06, relaxed": 5.6}, "range_in_decades": 0.4}}, "notes": ["At the end, relaxing in HSE06 led to another structure, with a move of 0.6 Å, so that has no value.", "Its rates count the other saddle given too, while the barrier and the prefactor beside them are those of r²SCAN's highest alone. A height over it is from single points at both saddles, as the search left them, with spin tested only at a narrow gap. Relaxed HSE06 takes HSE06's."]}]}, {"charge": "0", "start": {"vacant_O_site_in_the_perfect_film": {"its_metals_(and_how_many_O_each_has)": "Ga at 1.86 Å (4 O), Zn at 1.90 Å (4 O), In at 2.12 Å (5 O)", "Bader_charge_e": -1.3, "electron's_potential_energy_over_the_mean_at_O_eV": 0.04}, "trapped_electrons": {"of_the_highest_filled_level": "Zn with 3 O has 19% (and gains 0.47 e), Ga with 3 O has 18% (and gains 0.67 e)", "closest_of_those_metals": "Zn–Ga at 2.55 Å, against 3.26 in the perfect film"}}, "search": "14 relaxations at neighbouring places, 13 NEBs and 13 saddles", "ionising": "It can give electrons to the conduction band. In r²SCAN the lowest such way found has its top 0.89 eV over the start. That is only an upper bound, and has no rate, since the band lies well over its true edge at this k-point. That way is lower than any hop that was found at this charge, so in r²SCAN it would probably ionise first.", "hops": [{"hop": "the vacancy moves", "saddles_on_the_way": 2, "film's_change": {"furthest_move": "O by 2.82 Å", "move_over_0.5_Å": "2 O, 1 Ga and 1 Zn", "bonds_broken": "2 Ga–O and 1 Zn–O", "bonds_made": "1 In–O, 1 Ga–O and 1 Zn–O"}, "saddle": {"its_unstable_mode_moves_most": "O", "moving_O's_metals": "Zn at 2.02 Å (4 O), Zn at 2.04 Å (4 O), Zn at 2.08 Å (4 O), Ga at 2.20 Å (4 O)", "atoms_within_3.5_Å_of_the_moving_O_xyz": "O 0.00 0.00 0.00; Zn -1.32 -1.37 -0.67; Zn 1.93 0.04 -0.66; Zn -0.21 1.03 1.80; Ga 0.74 -1.62 1.28; O -0.39 -0.76 2.55; O -0.57 -2.81 0.63; O 1.89 1.88 -1.30; Zn 0.19 1.69 -2.49; O 1.56 2.04 1.72; O -2.89 -1.30 0.49; O -0.83 -2.21 -2.31; O 2.37 -1.32 -2.06; Zn 2.76 0.37 2.10", "imaginary_wavenumber_cm⁻¹": 133}, "end": {"trapped_electrons": {"of_the_highest_filled_level": "Ga with 3 O has 20% (and gains 0.79 e), Zn with 3 O has 15% (and gains 0.35 e)", "closest_of_those_metals": "Ga–Zn at 2.52 Å, against 3.22 in the perfect film"}, "metals_about_the_emptied_site": "Ga2Zn2"}, "end_over_the_start_eV": {"r²SCAN": 0.4, "HSE06": 0.35, "DD-PBE0": 0.35, "HISS": 0.36, "HSE06, relaxed": 0.36}, "barrier_eV": {"r²SCAN": 1.43, "HSE06": 1.61, "DD-PBE0": 1.7, "HISS": 2.01, "HSE06, relaxed": 1.62}, "barrier's_range_across_methods": {"eV": 0.58, "percent_of_their_mean": 35}, "zero-point_change_eV": -0.05, "rates": {"100 °C": {"prefactor_THz": 25.0, "log10_of_the_rate_per_second": {"DD-PBE0": -9.5, "HISS": -13.8}, "range_in_decades": 4.3}, "250 °C": {"prefactor_THz": 21.0, "log10_of_the_rate_per_second": {"DD-PBE0": -3.0, "HISS": -6.1}, "range_in_decades": 3.0}, "400 °C": {"prefactor_THz": 19.0, "log10_of_the_rate_per_second": {"DD-PBE0": 0.6, "HISS": -1.8}, "range_in_decades": 2.4}}, "notes": ["At the saddle, in r²SCAN, HSE06 and relaxed HSE06, the highest filled level lies over the conduction edge or within 0.3 eV of it, so in a larger cell the band may take its electrons."]}]}], "note_on_the_runs": "A run of rough relaxations has up to four, with the time of all and the steps of the longest.", "run_times": ["rough r²SCAN relaxations of a search, in our DFT code, 22 runs (160 atoms): 66 to 470 s each on 8 vCPUs (AMD EPYC, Intel Xeon).", "rough r²SCAN bands, with their saddles and descents, in our DFT code, 174 runs (160 atoms): 72 to 2,569 s each on 8 vCPUs (AMD EPYC, Intel Xeon).", "r²SCAN saddle search and single point, in our DFT code, 5 runs (160 atoms): 172 to 547 s each on 8 vCPUs (AMD EPYC).", "single points in HSE06, DD-PBE0, HISS, with the search for lower states, in our DFT code, 8 runs (160 atoms): 35 to 110 s each on one H200.", "HSE06 saddle search and single point, in our DFT code, 4 runs (160 atoms): 25 to 33 s each on one H200.", "r²SCAN relaxation and single point, in our DFT code, 4 runs (160 atoms): 157 to 291 s each on 8 vCPUs (AMD EPYC).", "HSE06 relaxation and single point, in our DFT code, 4 runs (160 atoms): 19 to 21 s each on one H200.", "the whole cell's rough r²SCAN force constants, by finite differences, in our DFT code, 6 runs (160 atoms): 139 to 152 s each on one H200.", "the whole cell's rough r²SCAN force constants, by finite differences, in our DFT code, 2 runs (160 atoms): 164 to 215 s each on one H100.", "single points in r²SCAN, HSE06, DD-PBE0, HISS, with the search for lower states, in our DFT code, 4 runs (160 atoms): 39 to 53 s each on one H100."]}